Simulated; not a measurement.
{"reaction": "Pt(acac)2 + Si2H6 → Pt(SiH3)(acac) + SiH3OC(CH3)(CHC(CH3)(O))", "what": "Silylation in the gas: acac on Pt changes places with SiH3 on the Si of Si2H6.", "abbreviations": {"acac": "acetylacetonate, C5H7O2"}, "about": "One reaction of two uncharged molecules in the gas. The first is a precursor for atomic layer or chemical vapour deposition, a fragment of one or the product of its earlier exchanges, and the other a co-reactant, etchant, by-product or radical that it may meet. Such reactions run where doses overlap, and are only analogues of those on a surface. The reaction was listed by rule, so the same pair may react faster in another way, and its molecules may never have been made. Each is taken as a monomer, though some, such as BH3 and many of Al's, dimerise. Formulas show which atoms are joined, and no multiple bonds.", "method": {"program": "PySCF 2.15.1, in Gaussian basis sets with density fitting. Elements beyond Kr have scalar-relativistic core potentials, and lighter ones no relativity.", "search": "The learned potential OrbMol-v2 searched each molecule's shapes, conformers and spins. It sought the path from random guesses with the bonds half made, and by drawing the free molecules together, and followed each saddle down on both sides. Isomers of one complex are taken to interconvert freely.", "structures": "The lowest few forms of each molecule and the lowest path's saddles were relaxed in ωB97X-D3(BJ), in def2-TZVP with def2-SVP on C and H. So were that path's intermediates, and the reactants' complex and the deepest one where the potential binds them by over 34 kJ/mol, in one whole spin. That functional also gave the harmonic vibrations (by finite differences), the dipoles, the Mayer bond orders and the Hirshfeld charges, whose free atoms are spherical, spin-restricted Hartree–Fock ones.", "energies": "Single points on those structures in def2-TZVPD, with no counterpoise correction. ωB97M-V is the main method, and each molecule has the spin that is lowest in it. Open shells are unrestricted, and so is a singlet saddle, pair's complex or molecule with a partly filled d shell, where ωB97X-D3(BJ) finds that lower. Those states were tested for stability only in that functional, from which the others start. The d⁰ molecules of Cr, Ru and Os were tested too, unless a doubt says otherwise, but are taken as open shells only where all four functionals prefer that by 8 kJ/mol or more, since exact exchange favours it. Other singlet molecules are restricted and untested. r²SCAN has no exact exchange, and usually puts barriers too low. Spin–orbit coupling is left out, but for the levels of free O, OH and halogen atoms, which are from separate first-order PBE0 runs in our DFT code.", "thermal_terms": "Ideal gases at 1 bar, of rigid rotors with unscaled harmonic vibrations, each in one conformer. The entropy of modes under about 100 cm⁻¹ is damped by Grimme's formula. All the methods share these terms."}, "known_errors": ["Against measurements on small molecules, ωB97M-V missed three of our five marks. Its reaction enthalpies are off by 7 kJ/mol on average (8%) in 27 cases with no transition metal, which passed, and by 20 (24%) in 14 with one, which missed. Its 16 rates of abstraction are off threefold on average, which passed. Its 12 other rates are off twentyfold, and their changes between like cases by 106%, which missed. The worst are its only two of transition metals: Ti(NMe2)4 with NH3 is ten million times too slow, for no known reason, and Fe(CO)4 with H2, which changes spin, 20,000 times too fast. Its 20 activation energies are off by 7 kJ/mol (42%), which missed. In that order CCSD(T), which lacks that Ti case, is off by 6%, 16%, elevenfold, eightfold and 21%. Four more cases have no calculated rate. Nearly all the rates are of silanes and germanes, and none is of Mo, W, Ru, Rh or Ir, nor of an exchange between centres, a silylation, an addition to an oxo or a transfer of O.", "In 47 random cases with a rate, most of them small, a separate search from other random starts gave one over ten times higher in 1 (2%), by 300,000 times, and over ten times lower in 2.", "DFT refines only the potential's lowest saddle for a stage, unless that fails. "], "molecules": {"Pt(acac)2": {"spin": "singlet", "reacting_bonds": ["Pt–O 1.99 Å, order 0.60; summed over that group's 2 donor atoms, 1.21"], "charges_e": ["Pt +0.34"], "dipole_D": 0.0, "symmetry_number": 4}, "Si2H6": {"spin": "singlet", "reacting_bonds": ["Si–Si 2.33 Å, order 0.95"], "charges_e": ["Si +0.20"], "dipole_D": 0.0, "symmetry_number": 6}, "Pt(SiH3)(acac)": {"spin": "singlet", "reacting_bonds": ["Pt–Si 2.13 Å, order 1.51"], "charges_e": ["Pt +0.11"], "dipole_D": 2.19, "symmetry_number": 1}, "SiH3OC(CH3)(CHC(CH3)(O))": {"spin": "singlet", "reacting_bonds": ["Si–O 1.70 Å, order 0.90; summed over that group's 2 donor atoms, 1.13"], "charges_e": ["Si +0.35"], "dipole_D": 3.84, "symmetry_number": 1}}, "reaction_enthalpy_at_298_K_kJ_mol": {"ωB97M-V": 49.1, "PW6B95-D3(BJ)": 58.6, "PBE0-D3(BJ)": 69.3, "r²SCAN-D4": 78.7, "range": "29.6 kJ/mol, 46% of their mean size", "signs": "agree"}, "of_which_zero_point_kJ_mol": -5.1, "reaction_entropy_at_298_K_J_mol_K": 61.4, "ωB97M-V_reaction_free_energy_at_1_bar_kJ_mol": {"100 °C": 26.2, "200 °C": 20.2, "300 °C": 14.1, "400 °C": 8.0}, "paths": [{"whole_spin": "singlet", "tries": 316, "path": "None was found, which doesn't show that the reaction is slow.", "lowest_complexes_found": [{"what": "the products' complex", "enthalpy_over_the_free_reactants_at_298_K_kJ_mol": {"ωB97M-V": -119.7, "PW6B95-D3(BJ)": -106.7, "PBE0-D3(BJ)": -108.7, "r²SCAN-D4": -104.1, "range": "15.6 kJ/mol, 14% of their mean size", "signs": "agree"}, "entropy_at_298_K_J_mol_K": -147.3, "parting": ["Pt–O 2.26 Å, order 0.17", "Si–Si 3.42 Å, order 0.04"], "forming": ["Pt–Si 2.29 Å, order 1.05", "Si–O 1.68 Å, order 0.96; summed over that group's 2 donor atoms, 1.01"], "other_bonds_between_the_two": ["Pt–Si 2.27 Å, order 0.89", "Pt–H 1.62 Å, order 0.56"], "charge_on_the_first_reactants_atoms_e": -0.08}]}], "doubts": ["Some of these results are doubtful; see the notes after them."], "notes_on_the_results": {"doubts": ["In ωB97X-D3(BJ) Pt(SiH3)(acac) has a singlet form at least 54 kJ/mol lower, in which one Si–H bond has parted, so it may not last.", "At 100 °C and 1 bar a complex's free energy in ωB97M-V is 64 kJ/mol under both the free reactants' and the products'. So once collisions have cooled it the pair can be held there.", "In the product an atom bridges the metal and a Si (Si–H 1.89 Å, order 0.40), which its formula doesn't show."]}, "run_times": ["search over shapes, conformers and spins, with the learned potential OrbMol-v2 (29 atoms): 145 s on 16 vCPUs (AMD EPYC).", "ωB97X-D3(BJ) relaxations and vibrations, and single points in four functionals, in PySCF, 2 runs (19 to 29 atoms): 1,887 to 3,255 s each on 16 vCPUs (AMD EPYC).", "search over shapes, conformers and spins, with the learned potential OrbMol-v2, 3 runs (8 to 19 atoms): 16 to 100 s each on 4 vCPUs (AMD EPYC, Intel Xeon).", "ωB97X-D3(BJ) relaxations and vibrations, and single points in four functionals, in PySCF (8 atoms): 60 s on 4 vCPUs (AMD EPYC).", "ωB97X-D3(BJ) relaxations and vibrations, and single points in four functionals, in PySCF (18 atoms): 952 s on 8 vCPUs (AMD EPYC).", "search for a reaction's path, with the learned potential OrbMol-v2, 2 runs (37 atoms): 1,699 to 2,461 s each on 16 vCPUs (AMD EPYC).", "ωB97X-D3(BJ) relaxation of a complex, its vibrations, and single points in four functionals, in PySCF (37 atoms): 8,526 s on 32 vCPUs (AMD EPYC)."]}